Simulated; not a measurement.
{"formula": "Ba3In2Te6", "space_group": "C2/c", "property": "band gap", "method": {"name": "HSE06, without phonons or spin–orbit coupling, but for the values that name the coupling", "program": "dft", "known_error": "In our tests on 150 semiconductors to which it gave 1 to 4 eV, HSE06 missed the measured gap by 0.3 eV on average, and was up to about 1 eV too narrow in ionic ones."}, "notes": ["The change that spin–orbit coupling makes to the gap is from HSE06 made self-consistent with it.", "HSE06's band edges weren't searched for again with the coupling, so its gap with that may really be narrower.", "In our tests on 16 gaps under 4 eV, HSE06 with the coupling was 0.2 eV narrower than measured on average, and it can be 1 eV narrower in an ionic crystal."], "caution": "The crystal's structure or ground state is in some doubt; see the notes after the results.", "values": {"band_gap_eV": 2.1, "gap_type": "direct", "valence_top_at": "Γ", "conduction_bottom_at": "Γ", "least_direct_gap_eV": 2.1, "band_gap_with_spin_orbit_eV": 1.87, "least_direct_gap_with_spin_orbit_eV": 1.87}, "structure": {"cell": {"a": 10.348, "b": 16.103, "c": 10.199, "beta": 89.98}, "sites": [["Ba", "4e", 0, 0.0365, 0.25], ["Ba", "8f", 0.0828, 0.3586, 0.0113], ["In", "8f", 0.1813, 0.1568, 0.5737], ["Te", "8f", 0.0809, 0.1357, 0.9586], ["Te", "8f", 0.1688, 0.4647, 0.3168], ["Te", "8f", 0.2138, 0.3147, 0.6832]], "relaxed_in": "r²SCAN+rVV10", "starting_structure": "a guess, made by putting other elements into a known structure and scaling its cell"}, "ground_state": {"method": "r²SCAN+rVV10", "program": "dft", "energy_above_hull_meV_per_atom": 52, "band_gap_eV": 1.7, "band_gap_with_spin_orbit_eV": 1.51, "magnetic_order": "none"}, "notes_on_the_results": {"notes": ["The remaining notes are on the crystal's structure and ground state.", "The ground state's band edges weren't searched for again with spin–orbit coupling, so its gap with that may be too wide."]}, "run_times": {"this_property": ["HSE06 single point with band energies (22 atoms, 12 k-points, bands at 4 k-points): 32 s on 32 vCPUs (AMD EPYC).", "HSE06 single point (22 atoms, 6 k-points): 10 s on 32 vCPUs (AMD EPYC).", "HSE06+SOC single point (22 atoms, 6 k-points): 74 s on 32 vCPUs (AMD EPYC).", "Together these used 62 vCPU-minutes."]}}